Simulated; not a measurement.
{"film": "amorphous In–Ga oxide (In:Ga = 1:5)", "defect": "an added H₂ molecule", "series": "H₂ molecules in amorphous In–Ga oxide (In:Ga = 1:5), from site to site", "method": "Plane-wave PAW DFT in our DFT code, at the one k-point (¼, ¼, ¼) and at the film's own fixed lattice. r²SCAN found the structures, with the middle of a smooth cutoff at 330 eV in the searches and then at 540 eV. HSE06, DD-PBE0 and HISS are single points at those structures, at 510 eV. DD-PBE0 has 1/ε∞ = 0.298 of exact exchange, by the film's calculated ε∞, and HISS is a double range-separated hybrid. An even number of electrons was relaxed without spin, and then tested for a lower magnetic state in r²SCAN, but in the hybrids only at saddles with a narrow gap. \"HSE06, relaxed\" is no single point, but has each structure converged again in HSE06. At each charge DFT relaxed starting structures about the site, and for a full shell that stayed there a learned potential proposed more. The lowest form at the site was taken, which needn't be the lowest in the cell. Where hops were searched, it then settled, step by step, into any lower minimum that it reaches with its electrons kept, either over less than 0.2 eV or, if that minimum is no hop away, by a way no higher than its lowest hop. Values are for the settled form unless they say otherwise. Only intact H₂ was searched, and a split pair may lie lower. Its turning is treated as a harmonic vibration, which is crude in a wide void. A hop moves an O or H by over 1.5 Å to another site, or changes what an H is bonded to. It keeps any trapped electrons at every minimum and saddle on its way, and in r²SCAN has a barrier back of at least 0.15 eV. Its barrier is r²SCAN's highest saddle over the start, with no zero-point energy or correction for images. Where it has several, those within 0.1 eV of that one were tested too, and some lower ones, as where its prefactor is large. Its rate adds the waiting time over any of them that lengthens the wait by a quarter or more in some method. An untested one may still be the slowest. A rate is along that one way, and counts no time in any minimum but the start. A hop's end may fall further. A single hop may be undone, so these aren't the activation energies of diffusion. Climbing-image nudged elastic bands (NEBs) ran towards the likeliest neighbouring minima. A saddle was sought at each hump, and any that converged was relaxed down both sides, until saddles, or NEBs with no hump, joined the two ends, or a few rounds had run. The lowest hops found are given, with each sort of end in turn. Rates are from harmonic transition-state theory with quantum modes and no thermal expansion, times Skodje and Truhlar's tunnelling factor for a parabolic barrier. A prefactor is one saddle's rate divided by exp(−barrier/kT), so it includes the zero-point energy, which the barrier leaves out. Every method's rate has r²SCAN's prefactor, in which any other mode within 15 cm⁻¹ of zero counts as 15. The modes are the whole cell's, at the lower cutoff. Structures and charges are r²SCAN's. In, Ga and Zn count as bonded to O within 2.65, 2.35 and 2.5 Å, and to H within 2.45, 2.2 and 2.25. A bond to O is broken or made if it passes that by 0.15 Å on both sides. Coordinates are in Å from the O, the vacant site, the H or the middle of two H.", "film's_making": "The film is modelled by 8 cubic, periodic and stoichiometric cells of 180 atoms, with no surface and no hydrogen of their own. A learned potential cooled each from a melt, at 10 K/ps from 1,900 to 700 K, at no pressure. r²SCAN relaxed the cells to zero pressure, though a cube keeps a shear stress of about 1 GPa, and aged them: it put a vacancy (neutral, and +2) or a proton at each O, or a hydride beside each metal atom, relaxed, undid that and relaxed again, and kept any form that was over 0.04 eV lower with no O–O or metal–metal bond. A wider search can still find lower ones. A sputtered or ALD film isn't made so, and its structure may differ.", "known_errors": "At 34 sites r²SCAN's search was repeated with twice the effort and another seed. Of their 50 lowest barriers, 37 stayed within 0.05 eV. The rest moved by a median of 24%, and three several-fold, mostly as the defect began in another form. At the full cutoff and with opposite finite differences, 12 hops' r²SCAN prefactors moved by 0.08 of a decade (root mean square; 20%), but the harmonic approximation itself wasn't tested. Converged again in cells eight times as large, in r²SCAN at the lower cutoff, 61 barriers moved by 0.10 eV (root mean square; 12% of their mean), and most where the defect rearranges the film widely. Nine more had saddles whose filled level lay over r²SCAN's conduction edge or within 0.3 eV of it, and at least four of those ionised. Even with their electrons kept at the defect, the nine fell by 25% on average (17% in HSE06 at those structures), and two by over 75%. At the same structures, 31 r²SCAN barriers differed in VASP by 0.05 eV (root mean square; 6%). Against the RPA at the same structures, 36 barriers of defects with H were on average 12% lower in r²SCAN, and 7 to 8% in HSE06 and DD-PBE0, while HISS's scattered by 12%. For 24 of bare vacancies, the root mean square difference was 5% in HSE06 and DD-PBE0, 10% in r²SCAN and 14% in HISS.", "lab_check": "We found no measured barrier or rate that is known to be this defect's, so these values are unchecked. Models of films' anneals and transistors' drift that were built on like calculations have missed their tests against measurements.", "cell": {"atoms": "In12 Ga60 O108", "side_Å": 12.94, "film's_density_g/cm³": 5.5}, "site": "cell 7, site 156, an O that was chosen beside its cell's widest void", "charges": [{"charge": "0", "start": {"hydrogen_is": "H₂", "hydrogen": [{"nearest_O_Å": 2.557, "other_H_Å": 0.746, "Bader_charge_e": -0.06}, {"nearest_O_Å": 2.449, "other_H_Å": 0.746, "Bader_charge_e": 0.05}]}, "search": "33 relaxations at neighbouring places, 28 NEBs and 24 saddles", "hops": [{"hop": "H₂ moves to another place", "saddles_on_the_way": 1, "H_moves_Å": [3.76, 3.89], "film's_change": {"furthest_move": "O by 0.23 Å"}, "saddle": {"its_unstable_mode_moves_most": "H", "hydrogen": [{"nearest_O_Å": 1.895, "other_H_Å": 0.74, "Bader_charge_e": 0.08}, {"nearest_O_Å": 2.06, "its_metals": "Ga at 2.13 Å (4 O)", "other_H_Å": 0.74, "Bader_charge_e": -0.09}], "atoms_within_3.5_Å_of_the_moving_H_xyz": "H 0.00 0.00 0.00; H -0.06 -0.57 -0.46; O -0.08 2.02 0.38; Ga 0.60 1.60 -1.28; O -0.87 -2.22 0.01; O 2.15 0.74 -0.78; O 0.30 -0.44 2.44; Ga 0.58 1.49 2.11; Ga -0.72 -1.81 1.83; O -0.26 0.58 -2.61; Ga -1.97 2.12 0.82; Ga -2.05 0.59 -2.29; O -2.32 1.90 -1.03; O -2.89 -0.90 -1.57", "imaginary_wavenumber_cm⁻¹": 239}, "end": {"hydrogen_is": "H₂", "hydrogen": [{"nearest_O_Å": 2.137, "other_H_Å": 0.748, "Bader_charge_e": -0.02}, {"nearest_O_Å": 2.022, "its_metals": "Ga at 2.13 Å (5 O)", "other_H_Å": 0.748, "Bader_charge_e": 0.0}]}, "end_over_the_start_eV": {"r²SCAN": 0.78, "HSE06": 0.74, "DD-PBE0": 0.72, "HISS": 0.7, "HSE06, relaxed": 0.74}, "barrier_eV": {"r²SCAN": 1.07, "HSE06": 1.04, "DD-PBE0": 1.03, "HISS": 1.04, "HSE06, relaxed": 1.04}, "barrier's_range_across_methods": {"eV": 0.04, "percent_of_their_mean": 4}, "zero-point_change_eV": 0.03, "rates": {"100 °C": {"prefactor_THz": 4.2, "log10_of_the_rate_per_second": {"r²SCAN": -1.8, "HSE06": -1.4, "DD-PBE0": -1.3, "HISS": -1.4, "HSE06, relaxed": -1.4}, "range_in_decades": 0.5, "H's_rate_over_D's": 1.1}, "250 °C": {"prefactor_THz": 5.4, "log10_of_the_rate_per_second": {"r²SCAN": 2.4, "HSE06": 2.7, "DD-PBE0": 2.8, "HISS": 2.7, "HSE06, relaxed": 2.7}, "range_in_decades": 0.4, "H's_rate_over_D's": 1.2}, "400 °C": {"prefactor_THz": 6.1, "log10_of_the_rate_per_second": {"r²SCAN": 4.8, "HSE06": 5.0, "DD-PBE0": 5.1, "HISS": 5.0, "HSE06, relaxed": 5.0}, "range_in_decades": 0.3, "H's_rate_over_D's": 1.2}}}, {"hop": "H₂ moves to another place", "saddles_on_the_way": 2, "H_moves_Å": [2.36, 3.21], "film's_change": {"furthest_move": "Ga by 1.23 Å", "move_over_0.5_Å": "2 Ga, 2 O and 1 In", "bonds_broken": "1 In–O and 2 Ga–O", "bonds_made": "1 In–O and 2 Ga–O"}, "saddle": {"its_unstable_mode_moves_most": "H", "hydrogen": [{"nearest_O_Å": 2.38, "other_H_Å": 0.743, "Bader_charge_e": -0.03}, {"nearest_O_Å": 2.27, "other_H_Å": 0.743, "Bader_charge_e": 0.02}], "atoms_within_3.5_Å_of_the_moving_H_xyz": "H 0.00 0.00 0.00; H -0.18 -0.29 -0.66; O 0.14 0.93 2.07; O -2.17 0.84 0.00; Ga 1.95 -1.16 -0.52; O 1.91 0.52 -1.47; Ga -1.60 0.59 1.84; O 0.78 -2.43 -0.04; O 0.08 2.77 -0.49; Ga 0.60 2.55 1.37; O -1.52 -1.25 2.26; Ga -2.96 -0.53 -0.89; In -1.03 -2.86 1.02; O 3.15 -0.45 0.62; Ga -1.79 2.72 -0.42; O -2.58 -2.21 -0.29; Ga 3.17 1.35 -0.15", "imaginary_wavenumber_cm⁻¹": 282}, "end": {"hydrogen_is": "H₂", "hydrogen": [{"nearest_O_Å": 2.252, "its_metals": "Ga at 2.20 Å (4 O)", "other_H_Å": 0.747, "Bader_charge_e": 0.01}, {"nearest_O_Å": 2.055, "other_H_Å": 0.747, "Bader_charge_e": -0.01}]}, "end_over_the_start_eV": {"r²SCAN": 0.66, "HSE06": 0.7, "DD-PBE0": 0.71, "HISS": 0.77, "HSE06, relaxed": 0.7}, "barrier_eV": {"r²SCAN": 1.18, "HSE06": 1.2, "DD-PBE0": 1.2, "HISS": 1.21, "HSE06, relaxed": 1.2}, "barrier's_range_across_methods": {"eV": 0.03, "percent_of_their_mean": 2}, "zero-point_change_eV": 0.0, "rates": {"100 °C": {"prefactor_THz": 35.0, "log10_of_the_rate_per_second": {"r²SCAN": -2.4, "HSE06": -2.6, "DD-PBE0": -2.6, "HISS": -2.8, "HSE06, relaxed": -2.6}, "range_in_decades": 0.3, "H's_rate_over_D's": 1.2}, "250 °C": {"prefactor_THz": 40.0, "log10_of_the_rate_per_second": {"r²SCAN": 2.2, "HSE06": 2.1, "DD-PBE0": 2.1, "HISS": 2.0, "HSE06, relaxed": 2.1}, "range_in_decades": 0.2, "H's_rate_over_D's": 1.3}, "400 °C": {"prefactor_THz": 42.0, "log10_of_the_rate_per_second": {"r²SCAN": 4.8, "HSE06": 4.7, "DD-PBE0": 4.7, "HISS": 4.6, "HSE06, relaxed": 4.7}, "range_in_decades": 0.2, "H's_rate_over_D's": 1.3}}}, {"hop": "from H₂ to one H on metal and a hydroxyl", "saddles_on_the_way": 1, "H_moves_Å": [0.9, 1.31], "film's_change": {"furthest_move": "Ga by 0.45 Å", "bonds_broken": "2 Ga–O"}, "saddle": {"its_unstable_mode_moves_most": "H", "hydrogen": [{"nearest_O_Å": 2.285, "its_metals": "Ga at 1.90 Å (4 O)", "other_H_Å": 1.108, "Bader_charge_e": -0.46}, {"nearest_O_Å": 1.187, "next_O_Å": 2.53, "between_those_O_Å": 2.85, "nearest_O's_metals": "Ga at 1.87 Å (4 O), Ga at 1.91 Å (5 O)", "other_H_Å": 1.108, "Bader_charge_e": 0.47}], "atoms_within_3.5_Å_of_the_moving_H_xyz": "H 0.00 0.00 0.00; H -0.06 -1.08 0.22; O 0.24 1.11 -0.34; Ga 1.36 0.75 -1.85; O 1.93 -0.97 -1.32; Ga 0.62 -2.36 -1.01; Ga -1.12 2.30 -0.83; O -2.59 -0.85 0.28; O 2.22 0.35 1.72; O -0.87 -1.87 -2.08; Ga 3.04 -0.44 0.12; Ga 1.95 2.23 1.13; O -2.00 1.34 -2.17; O -1.79 2.59 0.83; O -1.36 0.44 2.93; O 2.88 1.49 -0.49; Ga -2.33 -0.87 2.14; O 0.38 0.33 -3.37; Ga -2.46 -2.19 -1.12", "imaginary_wavenumber_cm⁻¹": 1062}, "end": {"hydrogen_is": "one H on metal and a hydroxyl", "hydrogen": [{"nearest_O_Å": 2.546, "its_metals": "Ga at 1.65 Å (4 O)", "other_H_Å": 1.974, "Bader_charge_e": -0.49}, {"nearest_O_Å": 0.98, "next_O_Å": 2.7, "between_those_O_Å": 2.86, "nearest_O's_metals": "Ga at 1.91 Å (4 O), Ga at 1.94 Å (5 O)", "other_H_Å": 1.974, "Bader_charge_e": 0.61}]}, "end_over_the_start_eV": {"r²SCAN": 0.97, "HSE06": 0.96, "DD-PBE0": 0.98, "HISS": 1.05, "HSE06, relaxed": 0.95}, "barrier_eV": {"r²SCAN": 1.22, "HSE06": 1.27, "DD-PBE0": 1.32, "HISS": 1.46, "HSE06, relaxed": 1.26}, "barrier's_range_across_methods": {"eV": 0.24, "percent_of_their_mean": 18}, "zero-point_change_eV": -0.07, "rates": {"100 °C": {"prefactor_THz": 190.0, "log10_of_the_rate_per_second": {"r²SCAN": -2.2, "HSE06": -2.9, "DD-PBE0": -3.6, "HISS": -5.4, "HSE06, relaxed": -2.8}, "range_in_decades": 3.2, "H's_rate_over_D's": 3.8}, "250 °C": {"prefactor_THz": 62.0, "log10_of_the_rate_per_second": {"r²SCAN": 2.0, "HSE06": 1.6, "DD-PBE0": 1.1, "HISS": -0.3, "HSE06, relaxed": 1.6}, "range_in_decades": 2.3, "H's_rate_over_D's": 2.8}, "400 °C": {"prefactor_THz": 34.0, "log10_of_the_rate_per_second": {"r²SCAN": 4.4, "HSE06": 4.0, "DD-PBE0": 3.6, "HISS": 2.6, "HSE06, relaxed": 4.1}, "range_in_decades": 1.8, "H's_rate_over_D's": 2.4}}}]}], "note_on_the_runs": "A run of rough relaxations has up to four, with the time of all and the steps of the longest.", "run_times": ["rough r²SCAN relaxations of a search, in our DFT code, 9 runs (182 atoms): 261 to 1,224 s each on 4 vCPUs (AMD EPYC, Intel Xeon).", "rough r²SCAN bands, with their saddles and descents, in our DFT code, 28 runs (182 atoms): 323 to 16,252 s each on 4 vCPUs (AMD EPYC, Intel Xeon).", "r²SCAN saddle search and single point, in our DFT code, 3 runs (182 atoms): 228 to 756 s each on 8 vCPUs (AMD EPYC, Intel Xeon).", "single points in HSE06, DD-PBE0, HISS, with the search for lower states, in our DFT code, 6 runs (182 atoms): 42 to 60 s each on one H100.", "HSE06 saddle search and single point, in our DFT code, 3 runs (182 atoms): 30 to 42 s each on one H100.", "r²SCAN relaxation and single point, in our DFT code, 3 runs (182 atoms): 252 to 1,388 s each on 8 vCPUs (AMD EPYC, Intel Xeon).", "HSE06 relaxation and single point, in our DFT code, 3 runs (182 atoms): 24 to 36 s each on one H100.", "the whole cell's rough r²SCAN force constants, by finite differences, in our DFT code, 4 runs (182 atoms): 213 to 252 s each on one H100."]}